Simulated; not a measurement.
{"series": "Ordered monolayers: R = octadecyl; bare MgO(100); 3.25 molecules per nm²", "what_changes": "the head", "about": "These values are gathered from the members' own records, and the series may have further members that aren't given here. A pair of members is compared in the methods that have both. The methods disagree on it if two put it in opposite orders, each by more than any stated margin, and it's otherwise too close to tell if one is within that margin. Signs are counted likewise. A percentage is null where the mean size is within the margin. Agreement between methods doesn't show that they're right.", "quantities": [{"quantity": "the energy of the equation, per molecule, in eV", "methods_and_checks": ["Plane-wave PAW DFT in VASP 6.6.1, at 0 K with no vibrations. rev-vdW-DF2 relaxed the structures, and r²SCAN+rVV10, optB88-vdW and BEEF-vdW are single points on those. These calculations missed our marks against measured monolayers, as their changes of work function are off by 69 to 87%, mostly too negative, and their energies are unchecked. A second, harder search of 55 random layers found a packing over 0.1 eV lower for 3 of them, by up to 0.3 eV (16%). It moved their changes of work function, which depend strongly on the packing, by about 0.14 eV (12%) on average, and by up to 1.6 eV."], "members": [{"member": "R–NH₂ → RNH₂*", "rev-vdW-DF2": -2.08, "r²SCAN+rVV10": -2.18, "optB88-vdW": -2.76, "BEEF-vdW": -1.62}, {"member": "R–OH → RO* + H*", "note": "Protons moved as it relaxed. In each cell the molecules have given 1 to the face, where by the equation they give 2. The values are of the relaxed structure.", "rev-vdW-DF2": -2.17, "r²SCAN+rVV10": -2.3, "optB88-vdW": -2.83, "BEEF-vdW": -1.66}, {"member": "R–SH → RS* + H*", "note": "Protons moved as it relaxed. In each cell the molecules have given 1 to the face, where by the equation they give 2. The values are of the relaxed structure.", "rev-vdW-DF2": -1.98, "r²SCAN+rVV10": -2.12, "optB88-vdW": -2.64, "BEEF-vdW": -1.43}, {"member": "R–SO₃H → RSO₃* + H*", "rev-vdW-DF2": -3.43, "r²SCAN+rVV10": -3.7, "optB88-vdW": -4.2, "BEEF-vdW": -2.96}], "agreement": {"margin": 0.1, "all methods": {"on_each_member's_sign": {"agree": 4, "disagree": 0}, "on_each_pair's_order": {"agree": 4, "disagree": 0, "too_close_to_tell": 2}}, "r²SCAN+rVV10 against rev-vdW-DF2": {"on_each_member's_sign": {"agree": 4, "disagree": 0}, "on_each_pair's_order": {"agree": 4, "disagree": 0, "too_close_to_tell": 2}, "mean_difference": -0.16, "mean_absolute_difference_as_percent_of_the_mean_size": 6.6, "mean_absolute_difference_in_changes_between_members_as_percent_of_their_mean_size": 11.7}, "optB88-vdW against rev-vdW-DF2": {"on_each_member's_sign": {"agree": 4, "disagree": 0}, "on_each_pair's_order": {"agree": 4, "disagree": 0, "too_close_to_tell": 2}, "mean_difference": -0.693, "mean_absolute_difference_as_percent_of_the_mean_size": 28.7, "mean_absolute_difference_in_changes_between_members_as_percent_of_their_mean_size": 7.9}, "BEEF-vdW against rev-vdW-DF2": {"on_each_member's_sign": {"agree": 4, "disagree": 0}, "on_each_pair's_order": {"agree": 4, "disagree": 0, "too_close_to_tell": 2}, "mean_difference": 0.498, "mean_absolute_difference_as_percent_of_the_mean_size": 20.6, "mean_absolute_difference_in_changes_between_members_as_percent_of_their_mean_size": 7.0}}}, {"quantity": "the change of work function, in eV", "methods_and_checks": ["Plane-wave PAW DFT in VASP 6.6.1, at 0 K with no vibrations. rev-vdW-DF2 relaxed the structures, and r²SCAN+rVV10, optB88-vdW and BEEF-vdW are single points on those. These calculations missed our marks against measured monolayers, as their changes of work function are off by 69 to 87%, mostly too negative, and their energies are unchecked. A second, harder search of 55 random layers found a packing over 0.1 eV lower for 3 of them, by up to 0.3 eV (16%). It moved their changes of work function, which depend strongly on the packing, by about 0.14 eV (12%) on average, and by up to 1.6 eV."], "members": [{"member": "R–NH₂ → RNH₂*", "rev-vdW-DF2": -1.26, "r²SCAN+rVV10": -1.27, "optB88-vdW": -1.28, "BEEF-vdW": -1.26}, {"member": "R–OH → RO* + H*", "note": "Protons moved as it relaxed. In each cell the molecules have given 1 to the face, where by the equation they give 2. The values are of the relaxed structure.", "rev-vdW-DF2": 0.01, "r²SCAN+rVV10": 0.06, "optB88-vdW": 0.01, "BEEF-vdW": 0.06}, {"member": "R–SH → RS* + H*", "note": "Protons moved as it relaxed. In each cell the molecules have given 1 to the face, where by the equation they give 2. The values are of the relaxed structure.", "rev-vdW-DF2": 0.57, "r²SCAN+rVV10": 0.62, "optB88-vdW": 0.58, "BEEF-vdW": 0.63}, {"member": "R–SO₃H → RSO₃* + H*", "rev-vdW-DF2": 1.0, "r²SCAN+rVV10": 1.1, "optB88-vdW": 1.01, "BEEF-vdW": 1.1}], "agreement": {"margin": 0.3, "all methods": {"on_each_member's_sign": {"agree": 3, "disagree": 0, "too_close_to_tell": 1}, "on_each_pair's_order": {"agree": 6, "disagree": 0}}, "r²SCAN+rVV10 against rev-vdW-DF2": {"on_each_member's_sign": {"agree": 3, "disagree": 0, "too_close_to_tell": 1}, "on_each_pair's_order": {"agree": 6, "disagree": 0}, "mean_difference": 0.0475, "mean_absolute_difference_as_percent_of_the_mean_size": 7.4, "mean_absolute_difference_in_changes_between_members_as_percent_of_their_mean_size": 4.5}, "optB88-vdW against rev-vdW-DF2": {"on_each_member's_sign": {"agree": 3, "disagree": 0, "too_close_to_tell": 1}, "on_each_pair's_order": {"agree": 6, "disagree": 0}, "mean_difference": 0.0, "mean_absolute_difference_as_percent_of_the_mean_size": 1.4, "mean_absolute_difference_in_changes_between_members_as_percent_of_their_mean_size": 1.4}, "BEEF-vdW against rev-vdW-DF2": {"on_each_member's_sign": {"agree": 3, "disagree": 0, "too_close_to_tell": 1}, "on_each_pair's_order": {"agree": 6, "disagree": 0}, "mean_difference": 0.0525, "mean_absolute_difference_as_percent_of_the_mean_size": 7.4, "mean_absolute_difference_in_changes_between_members_as_percent_of_their_mean_size": 4.2}}}]}